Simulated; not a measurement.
{"series": "Reactions of WCl5 in the gas: exchange at W–Cl", "what_changes": "the other molecule", "about": "These values are gathered from the members' own records, and the series may have further members that aren't given here. A pair of members is compared in the methods that have both. The methods disagree on it if two put it in opposite orders, each by more than any stated margin, and it's otherwise too close to tell if one is within that margin. Signs are counted likewise. A percentage is null where the mean size is within the margin. Agreement between methods doesn't show that they're right.", "quantities": [{"quantity": "the reaction's enthalpy at 298 K, in kJ/mol", "methods_and_checks": ["Single points in def2-TZVPD in PySCF, on ωB97X-D3(BJ) structures (or in a few cases ωB97X-V's) that the learned potential OrbMol-v2 proposed, with harmonic thermal terms. Each is one reaction of free molecules in the gas, which was listed by rule, and the pair may react faster in another way. Against measurements on small molecules, ωB97M-V missed three of our five marks. Its reaction enthalpies are off by 7 kJ/mol on average (8%) in 27 cases with no transition metal, which passed, and by 20 (24%) in 14 with one, which missed. Its 16 rates of abstraction are off threefold on average, which passed. Its 12 other rates are off twentyfold, and their changes between like cases by 106%, which missed. The worst are its only two of transition metals: Ti(NMe2)4 with NH3 is ten million times too slow, for no known reason, and Fe(CO)4 with H2, which changes spin, 20,000 times too fast. Its 20 activation energies are off by 7 kJ/mol (42%), which missed. In that order CCSD(T), which lacks that Ti case, is off by 6%, 16%, elevenfold, eightfold and 21%. Four more cases have no calculated rate. Nearly all the rates are of silanes and germanes, and none is of Mo, W, Ru, Rh or Ir, nor of an exchange between centres, a silylation, an addition to an oxo or a transfer of O."], "members": [{"member": "WCl5 + (CH3)2NNH2 → W(CH3N(CH3)NH)Cl4 + HCl", "note": "Its own record has doubts.", "ωB97M-V": -67.1, "PW6B95-D3(BJ)": -57.9, "PBE0-D3(BJ)": -58.2, "r²SCAN-D4": -49.0}, {"member": "WCl5 + (CH3)3CNH2 → W((CH3)3CNH)Cl4 + HCl", "note": "Its own record has doubts.", "ωB97M-V": -33.4, "PW6B95-D3(BJ)": -28.5, "PBE0-D3(BJ)": -30.9, "r²SCAN-D4": -26.1}, {"member": "WCl5 + Al(C2H5)3 → W(C2H5)Cl4 + Al(C2H5)2Cl", "note": "Its own record has doubts.", "ωB97M-V": -101.6, "PW6B95-D3(BJ)": -96.1, "PBE0-D3(BJ)": -95.9, "r²SCAN-D4": -94.3}, {"member": "WCl5 + Al(CH3)3 → W(CH3)Cl4 + Al(CH3)2Cl", "note": "Its own record has doubts.", "ωB97M-V": -84.6, "PW6B95-D3(BJ)": -77.9, "PBE0-D3(BJ)": -79.3, "r²SCAN-D4": -77.6}, {"member": "WCl5 + Al(N(CH3)2)3 → W(N(CH3)2)Cl4 + Al(N(CH3)2)2Cl", "note": "Its own record has doubts.", "ωB97M-V": -112.0, "PW6B95-D3(BJ)": -108.8, "PBE0-D3(BJ)": -111.9, "r²SCAN-D4": -110.8}, {"member": "WCl5 + AlH(CH3)2 → WHCl4 + Al(CH3)2Cl", "note": "Its own record has doubts.", "ωB97M-V": -93.5, "PW6B95-D3(BJ)": -84.0, "PBE0-D3(BJ)": -87.1, "r²SCAN-D4": -82.9}, {"member": "WCl5 + AlH3 → WHCl4 + AlH2Cl", "note": "Its own record has doubts.", "ωB97M-V": -84.2, "PW6B95-D3(BJ)": -74.9, "PBE0-D3(BJ)": -77.6, "r²SCAN-D4": -73.9}, {"member": "WCl5 + AlI3 → WCl4I + AlClI2", "note": "Its own record has doubts.", "ωB97M-V": -12.3, "PW6B95-D3(BJ)": -15.8, "PBE0-D3(BJ)": -12.7, "r²SCAN-D4": -13.3}, {"member": "WCl5 + BH3 → WHCl4 + BH2Cl", "note": "Its own record has doubts.", "ωB97M-V": -19.9, "PW6B95-D3(BJ)": -13.2, "PBE0-D3(BJ)": -17.4, "r²SCAN-D4": -9.8}, {"member": "WCl5 + CH3C(O)OH → W(CH3C(O)O)Cl4 + HCl", "note": "Its own record has doubts.", "ωB97M-V": -44.2, "PW6B95-D3(BJ)": -34.2, "PBE0-D3(BJ)": -29.9, "r²SCAN-D4": -42.9}, {"member": "WCl5 + CH3CH(CH3)OH → W(CH3CH(CH3)O)Cl4 + HCl", "note": "Its own record has doubts.", "ωB97M-V": -60.8, "PW6B95-D3(BJ)": -51.3, "PBE0-D3(BJ)": -50.0, "r²SCAN-D4": -52.3}, {"member": "WCl5 + CH3CH2OH → W(CH3CH2O)Cl4 + HCl", "note": "Its own record has doubts.", "ωB97M-V": -56.2, "PW6B95-D3(BJ)": -46.7, "PBE0-D3(BJ)": -45.3, "r²SCAN-D4": -48.6}, {"member": "WCl5 + CH3OH → W(CH3O)Cl4 + HCl", "note": "Its own record has doubts.", "ωB97M-V": -49.3, "PW6B95-D3(BJ)": -40.0, "PBE0-D3(BJ)": -38.5, "r²SCAN-D4": -42.3}, {"member": "WCl5 + CH3SH → W(CH3S)Cl4 + HCl", "note": "Its own record has doubts.", "ωB97M-V": -27.2, "PW6B95-D3(BJ)": -32.9, "PBE0-D3(BJ)": -34.9, "r²SCAN-D4": -33.8}, {"member": "WCl5 + Ga(CH3)3 → W(CH3)Cl4 + Ga(CH3)2Cl", "note": "Its own record has doubts.", "ωB97M-V": -62.1, "PW6B95-D3(BJ)": -57.2, "PBE0-D3(BJ)": -58.4, "r²SCAN-D4": -56.2}, {"member": "WCl5 + GeH4 → WHCl4 + GeH3Cl", "note": "Its own record has doubts.", "ωB97M-V": 13.4, "PW6B95-D3(BJ)": 22.0, "PBE0-D3(BJ)": 19.2, "r²SCAN-D4": 28.1}, {"member": "WCl5 + H2O2 → W(OOH)Cl4 + HCl", "note": "Its own record has doubts.", "ωB97M-V": -28.4, "PW6B95-D3(BJ)": -20.7, "PBE0-D3(BJ)": -18.4, "r²SCAN-D4": -32.2}, {"member": "WCl5 + HBr → WBrCl4 + HCl", "note": "Its own record has doubts.", "ωB97M-V": -3.3, "PW6B95-D3(BJ)": -6.3, "PBE0-D3(BJ)": -5.9, "r²SCAN-D4": -3.3}, {"member": "WCl5 + HCOOH → W(HCOO)Cl4 + HCl", "note": "Its own record has doubts.", "ωB97M-V": -27.4, "PW6B95-D3(BJ)": -17.8, "PBE0-D3(BJ)": -12.9, "r²SCAN-D4": -26.6}, {"member": "WCl5 + HI → WCl4I + HCl", "note": "Its own record has doubts.", "ωB97M-V": -0.3, "PW6B95-D3(BJ)": -7.8, "PBE0-D3(BJ)": -7.1, "r²SCAN-D4": -1.5}, {"member": "WCl5 + HN(CH3)2 → W(N(CH3)2)Cl4 + HCl", "note": "Its own record has doubts.", "ωB97M-V": -31.4, "PW6B95-D3(BJ)": -26.7, "PBE0-D3(BJ)": -28.2, "r²SCAN-D4": -28.3}, {"member": "WCl5 + In(CH3)3 → W(CH3)Cl4 + In(CH3)2Cl", "note": "Its own record has doubts.", "ωB97M-V": -73.6, "PW6B95-D3(BJ)": -69.7, "PBE0-D3(BJ)": -70.9, "r²SCAN-D4": -70.5}, {"member": "WCl5 + N2H4 → W(NH2NH)Cl4 + HCl", "note": "Its own record has doubts.", "ωB97M-V": -55.0, "PW6B95-D3(BJ)": -46.9, "PBE0-D3(BJ)": -48.2, "r²SCAN-D4": -48.0}, {"member": "WCl5 + PH3 → W(PH2)Cl4 + HCl", "note": "Its own record has doubts.", "ωB97M-V": 34.6, "PW6B95-D3(BJ)": 30.6, "PBE0-D3(BJ)": 25.3, "r²SCAN-D4": 31.4}, {"member": "WCl5 + Si2Cl6 → W(SiCl3)Cl4 + SiCl4", "note": "Its own record has doubts.", "ωB97M-V": -22.7, "PW6B95-D3(BJ)": -18.2, "PBE0-D3(BJ)": -9.3, "r²SCAN-D4": -2.4}, {"member": "WCl5 + Si2H6 → W(SiH3)Cl4 + SiH3Cl", "note": "Its own record has doubts.", "ωB97M-V": -27.1, "PW6B95-D3(BJ)": -15.6, "PBE0-D3(BJ)": -12.4, "r²SCAN-D4": -3.2}, {"member": "WCl5 + Si2H6 → WHCl4 + SiH3SiH2Cl", "note": "Its own record has doubts.", "ωB97M-V": -6.9, "PW6B95-D3(BJ)": 3.2, "PBE0-D3(BJ)": -0.2, "r²SCAN-D4": 7.7}, {"member": "WCl5 + SiH(CH3)3 → WHCl4 + SiCl(CH3)3", "note": "Its own record has doubts.", "ωB97M-V": -37.0, "PW6B95-D3(BJ)": -25.0, "PBE0-D3(BJ)": -29.6, "r²SCAN-D4": -22.9}, {"member": "WCl5 + SiH2Cl2 → W(SiHCl2)Cl4 + HCl", "note": "Its own record has doubts.", "ωB97M-V": 61.3, "PW6B95-D3(BJ)": 60.0, "PBE0-D3(BJ)": 60.0, "r²SCAN-D4": 77.8}, {"member": "WCl5 + SiH2Cl2 → WHCl4 + SiHCl3", "note": "Its own record has doubts.", "ωB97M-V": -15.9, "PW6B95-D3(BJ)": -5.1, "PBE0-D3(BJ)": -8.9, "r²SCAN-D4": -3.0}, {"member": "WCl5 + SiH2I2 → WCl4I + SiH2ClI", "note": "Its own record has doubts.", "ωB97M-V": -15.8, "PW6B95-D3(BJ)": -19.8, "PBE0-D3(BJ)": -16.2, "r²SCAN-D4": -15.6}, {"member": "WCl5 + SiH3N(CH3)2 → W(N(CH3)2)Cl4 + SiH3Cl", "note": "Its own record has doubts.", "ωB97M-V": -70.9, "PW6B95-D3(BJ)": -68.9, "PBE0-D3(BJ)": -70.2, "r²SCAN-D4": -70.6}, {"member": "WCl5 + SiH4 → W(SiH3)Cl4 + HCl", "note": "Its own record has doubts.", "ωB97M-V": 65.8, "PW6B95-D3(BJ)": 71.4, "PBE0-D3(BJ)": 65.5, "r²SCAN-D4": 82.4}, {"member": "WCl5 + SiHCl3 → W(SiCl3)Cl4 + HCl", "note": "Its own record has doubts.", "ωB97M-V": 72.4, "PW6B95-D3(BJ)": 68.9, "PBE0-D3(BJ)": 69.7, "r²SCAN-D4": 86.9}, {"member": "WCl5 + Zn(C2H5)2 → W(C2H5)Cl4 + Zn(C2H5)Cl", "note": "Its own record has doubts.", "ωB97M-V": -89.1, "PW6B95-D3(BJ)": -83.9, "PBE0-D3(BJ)": -84.2, "r²SCAN-D4": -79.6}], "agreement": {"margin": 4.0, "all methods": {"on_each_member's_sign": {"agree": 29, "disagree": 1, "too_close_to_tell": 5}, "on_each_pair's_order": {"agree": 522, "disagree": 17, "too_close_to_tell": 56}}, "PW6B95-D3(BJ) against ωB97M-V": {"on_each_member's_sign": {"agree": 32, "disagree": 0, "too_close_to_tell": 3}, "on_each_pair's_order": {"agree": 549, "disagree": 6, "too_close_to_tell": 40}, "mean_difference": 4.86, "mean_absolute_difference_as_percent_of_the_mean_size": 14.2, "mean_absolute_difference_in_changes_between_members_as_percent_of_their_mean_size": 12.0}, "PBE0-D3(BJ) against ωB97M-V": {"on_each_member's_sign": {"agree": 32, "disagree": 0, "too_close_to_tell": 3}, "on_each_pair's_order": {"agree": 540, "disagree": 7, "too_close_to_tell": 48}, "mean_difference": 4.42, "mean_absolute_difference_as_percent_of_the_mean_size": 13.1, "mean_absolute_difference_in_changes_between_members_as_percent_of_their_mean_size": 13.8}, "r²SCAN-D4 against ωB97M-V": {"on_each_member's_sign": {"agree": 29, "disagree": 1, "too_close_to_tell": 5}, "on_each_pair's_order": {"agree": 537, "disagree": 14, "too_close_to_tell": 44}, "mean_difference": 7.39, "mean_absolute_difference_as_percent_of_the_mean_size": 17.5, "mean_absolute_difference_in_changes_between_members_as_percent_of_their_mean_size": 16.7}}}, {"quantity": "the enthalpy of the fastest path's highest saddle over the free reactants at 298 K, in kJ/mol", "methods_and_checks": ["Single points in def2-TZVPD in PySCF, on ωB97X-D3(BJ) structures (or in a few cases ωB97X-V's) that the learned potential OrbMol-v2 proposed, with harmonic thermal terms. Each is one reaction of free molecules in the gas, which was listed by rule, and the pair may react faster in another way. Against measurements on small molecules, ωB97M-V missed three of our five marks. Its reaction enthalpies are off by 7 kJ/mol on average (8%) in 27 cases with no transition metal, which passed, and by 20 (24%) in 14 with one, which missed. Its 16 rates of abstraction are off threefold on average, which passed. Its 12 other rates are off twentyfold, and their changes between like cases by 106%, which missed. The worst are its only two of transition metals: Ti(NMe2)4 with NH3 is ten million times too slow, for no known reason, and Fe(CO)4 with H2, which changes spin, 20,000 times too fast. Its 20 activation energies are off by 7 kJ/mol (42%), which missed. In that order CCSD(T), which lacks that Ti case, is off by 6%, 16%, elevenfold, eightfold and 21%. Four more cases have no calculated rate. Nearly all the rates are of silanes and germanes, and none is of Mo, W, Ru, Rh or Ir, nor of an exchange between centres, a silylation, an addition to an oxo or a transfer of O."], "members": [{"member": "WCl5 + (CH3)2NNH2 → W(CH3N(CH3)NH)Cl4 + HCl", "note": "Its own record has doubts.", "ωB97M-V": -38.5, "PW6B95-D3(BJ)": -34.3, "PBE0-D3(BJ)": -40.8, "r²SCAN-D4": -43.0}, {"member": "WCl5 + (CH3)3CNH2 → W((CH3)3CNH)Cl4 + HCl", "note": "Its own record has doubts.", "ωB97M-V": 10.2, "PW6B95-D3(BJ)": 11.1, "PBE0-D3(BJ)": 4.0, "r²SCAN-D4": 5.0}, {"member": "WCl5 + Al(CH3)3 → W(CH3)Cl4 + Al(CH3)2Cl", "note": "Its own record has doubts.", "ωB97M-V": -36.5, "PW6B95-D3(BJ)": -40.3, "PBE0-D3(BJ)": -37.3, "r²SCAN-D4": -37.8}, {"member": "WCl5 + Al(N(CH3)2)3 → W(N(CH3)2)Cl4 + Al(N(CH3)2)2Cl", "note": "Its own record has doubts.", "ωB97M-V": -119.1, "PW6B95-D3(BJ)": -126.7, "PBE0-D3(BJ)": -116.6, "r²SCAN-D4": -116.0}, {"member": "WCl5 + CH3C(O)OH → W(CH3C(O)O)Cl4 + HCl", "note": "Its own record has doubts.", "ωB97M-V": -12.4, "PW6B95-D3(BJ)": -3.9, "PBE0-D3(BJ)": -1.6, "r²SCAN-D4": -7.8}, {"member": "WCl5 + CH3CH(CH3)OH → W(CH3CH(CH3)O)Cl4 + HCl", "note": "Its own record has doubts.", "ωB97M-V": -22.4, "PW6B95-D3(BJ)": -16.4, "PBE0-D3(BJ)": -22.3, "r²SCAN-D4": -29.7}, {"member": "WCl5 + CH3CH2OH → W(CH3CH2O)Cl4 + HCl", "note": "Its own record has doubts.", "ωB97M-V": -17.7, "PW6B95-D3(BJ)": -12.1, "PBE0-D3(BJ)": -18.5, "r²SCAN-D4": -27.0}, {"member": "WCl5 + CH3OH → W(CH3O)Cl4 + HCl", "note": "Its own record has doubts.", "ωB97M-V": -13.7, "PW6B95-D3(BJ)": -7.9, "PBE0-D3(BJ)": -13.7, "r²SCAN-D4": -23.1}, {"member": "WCl5 + CH3SH → W(CH3S)Cl4 + HCl", "note": "Its own record has doubts.", "ωB97M-V": 8.8, "PW6B95-D3(BJ)": 0.0, "PBE0-D3(BJ)": -10.3, "r²SCAN-D4": -9.8}, {"member": "WCl5 + GeH4 → WHCl4 + GeH3Cl", "note": "Its own record has doubts.", "ωB97M-V": 66.9, "PW6B95-D3(BJ)": 63.8, "PBE0-D3(BJ)": 64.0, "r²SCAN-D4": 74.4}, {"member": "WCl5 + H2O2 → W(OOH)Cl4 + HCl", "note": "Its own record has doubts.", "ωB97M-V": 9.4, "PW6B95-D3(BJ)": 11.5, "PBE0-D3(BJ)": 3.6, "r²SCAN-D4": -13.1}, {"member": "WCl5 + HBr → WBrCl4 + HCl", "note": "Its own record has doubts.", "ωB97M-V": 11.6, "PW6B95-D3(BJ)": 4.3, "PBE0-D3(BJ)": -3.5, "r²SCAN-D4": -4.6}, {"member": "WCl5 + HCOOH → W(HCOO)Cl4 + HCl", "note": "Its own record has doubts.", "ωB97M-V": -1.3, "PW6B95-D3(BJ)": 7.2, "PBE0-D3(BJ)": 9.7, "r²SCAN-D4": 3.3}, {"member": "WCl5 + HI → WCl4I + HCl", "note": "Its own record has doubts.", "ωB97M-V": 20.8, "PW6B95-D3(BJ)": 8.8, "PBE0-D3(BJ)": 1.6, "r²SCAN-D4": 3.9}, {"member": "WCl5 + HN(CH3)2 → W(N(CH3)2)Cl4 + HCl", "note": "Its own record has doubts.", "ωB97M-V": 13.1, "PW6B95-D3(BJ)": 15.1, "PBE0-D3(BJ)": 8.9, "r²SCAN-D4": 6.0}, {"member": "WCl5 + N2H4 → W(NH2NH)Cl4 + HCl", "note": "Its own record has doubts.", "ωB97M-V": -38.5, "PW6B95-D3(BJ)": -37.6, "PBE0-D3(BJ)": -43.7, "r²SCAN-D4": -41.9}, {"member": "WCl5 + PH3 → W(PH2)Cl4 + HCl", "note": "Its own record has doubts.", "ωB97M-V": 69.4, "PW6B95-D3(BJ)": 64.4, "PBE0-D3(BJ)": 49.9, "r²SCAN-D4": 58.9}, {"member": "WCl5 + Si2Cl6 → W(SiCl3)Cl4 + SiCl4", "note": "Its own record has doubts.", "ωB97M-V": 152.4, "PW6B95-D3(BJ)": 133.5, "PBE0-D3(BJ)": 147.2, "r²SCAN-D4": 155.0}, {"member": "WCl5 + Si2H6 → W(SiH3)Cl4 + SiH3Cl", "note": "Its own record has doubts.", "ωB97M-V": 113.1, "PW6B95-D3(BJ)": 92.2, "PBE0-D3(BJ)": 93.1, "r²SCAN-D4": 96.0}, {"member": "WCl5 + Si2H6 → WHCl4 + SiH3SiH2Cl", "note": "Its own record has doubts.", "ωB97M-V": 50.5, "PW6B95-D3(BJ)": 45.5, "PBE0-D3(BJ)": 45.4, "r²SCAN-D4": 57.8}, {"member": "WCl5 + SiH(CH3)3 → WHCl4 + SiCl(CH3)3", "note": "Its own record has doubts.", "ωB97M-V": 18.7, "PW6B95-D3(BJ)": 18.4, "PBE0-D3(BJ)": 16.6, "r²SCAN-D4": 27.8}, {"member": "WCl5 + SiH2Cl2 → W(SiHCl2)Cl4 + HCl", "note": "Its own record has doubts.", "ωB97M-V": 127.5, "PW6B95-D3(BJ)": 116.4, "PBE0-D3(BJ)": 105.2, "r²SCAN-D4": 108.8}, {"member": "WCl5 + SiH2Cl2 → WHCl4 + SiHCl3", "note": "Its own record has doubts.", "ωB97M-V": 53.6, "PW6B95-D3(BJ)": 46.2, "PBE0-D3(BJ)": 44.1, "r²SCAN-D4": 53.4}, {"member": "WCl5 + SiH2I2 → WCl4I + SiH2ClI", "note": "Its own record has doubts.", "ωB97M-V": 52.6, "PW6B95-D3(BJ)": 36.8, "PBE0-D3(BJ)": 39.7, "r²SCAN-D4": 50.1}, {"member": "WCl5 + SiH3N(CH3)2 → W(N(CH3)2)Cl4 + SiH3Cl", "note": "Its own record has doubts.", "ωB97M-V": -7.6, "PW6B95-D3(BJ)": -10.3, "PBE0-D3(BJ)": -5.4, "r²SCAN-D4": 1.8}, {"member": "WCl5 + SiH4 → W(SiH3)Cl4 + HCl", "note": "Its own record has doubts.", "ωB97M-V": 109.7, "PW6B95-D3(BJ)": 101.1, "PBE0-D3(BJ)": 89.6, "r²SCAN-D4": 100.4}, {"member": "WCl5 + SiHCl3 → W(SiCl3)Cl4 + HCl", "note": "Its own record has doubts.", "ωB97M-V": 135.4, "PW6B95-D3(BJ)": 121.2, "PBE0-D3(BJ)": 110.4, "r²SCAN-D4": 113.7}, {"member": "WCl5 + Zn(C2H5)2 → W(C2H5)Cl4 + Zn(C2H5)Cl", "note": "Its own record has doubts.", "ωB97M-V": -23.9, "PW6B95-D3(BJ)": -28.9, "PBE0-D3(BJ)": -23.4, "r²SCAN-D4": -24.5}], "agreement": {"margin": 4.0, "all methods": {"on_each_member's_sign": {"agree": 20, "disagree": 3, "too_close_to_tell": 5}, "on_each_pair's_order": {"agree": 329, "disagree": 15, "too_close_to_tell": 34}}, "PW6B95-D3(BJ) against ωB97M-V": {"on_each_member's_sign": {"agree": 25, "disagree": 0, "too_close_to_tell": 3}, "on_each_pair's_order": {"agree": 345, "disagree": 3, "too_close_to_tell": 30}, "mean_difference": -4.04, "mean_absolute_difference_as_percent_of_the_mean_size": 14.9, "mean_absolute_difference_in_changes_between_members_as_percent_of_their_mean_size": 13.4}, "PBE0-D3(BJ) against ωB97M-V": {"on_each_member's_sign": {"agree": 21, "disagree": 1, "too_close_to_tell": 6}, "on_each_pair's_order": {"agree": 340, "disagree": 8, "too_close_to_tell": 30}, "mean_difference": -7.01, "mean_absolute_difference_as_percent_of_the_mean_size": 18.5, "mean_absolute_difference_in_changes_between_members_as_percent_of_their_mean_size": 16.0}, "r²SCAN-D4 against ωB97M-V": {"on_each_member's_sign": {"agree": 22, "disagree": 3, "too_close_to_tell": 3}, "on_each_pair's_order": {"agree": 336, "disagree": 7, "too_close_to_tell": 35}, "mean_difference": -5.5, "mean_absolute_difference_as_percent_of_the_mean_size": 18.5, "mean_absolute_difference_in_changes_between_members_as_percent_of_their_mean_size": 16.3}}}]}